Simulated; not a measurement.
{"material": "Pm-3m TbHg(100) on Cmcm Ta₃N₅(110)", "family": "metals on semiconductors and insulators", "design": {"substrate": "Ta3N5", "film": "TbHg", "fit": 1}, "method": "One abrupt interface between two stoichiometric slabs in vacuum, at 0 K, with the film strained to the substrate. Indices are on the axes of each space group's standard setting. Each crystal was relaxed beforehand in r²SCAN+rVV10 in VASP. The learned potential PET-MAD ranked its faces and endings, and with D3 chose the arrangement, and but for magnetic metals and some other magnets set the film's thinning and inner displacements and each slab's far face, which DFT holds as they are. r²SCAN+rVV10 in our DFT code (PAW, 480 eV, dipole correction) relaxed up to 6 Å on each side of the interface, and the same atoms of each slab alone, for up to three pairs of endings. The values are those of the pair with the highest work of separation less the cost of its two cuts, which is the potential's less what the bare slabs gain in DFT. Band edges are those of the unstrained bulk crystals in HSE06, plus any spin–orbit shift from r²SCAN in VASP, lined up by the atoms' potentials in each slab's middle, and followed to the interface along any field there.", "check_against_measurements": {"summary": "The barriers were compared with published measurements on 249 pairs, whatever face was measured and with a pair's two barriers related by its measured gap, and were 0.45 eV off for electrons and 0.53 for holes (root mean square), with the largest misses on wide gaps. Their differences between two substrates under one metal beat predicting none, though for electrons only narrowly without the gaps of over 5 eV, but those between two metals on one substrate didn't: they were 0.44 eV off against 0.38, though 70% of those measured at 0.2 eV or more had the right sign. The works were compared with those of 62 pairs, mostly from liquid drops on ceramics or glass and then raised by 28% (the median by which the solid metals' calculated surface energies exceed their liquids' measured surface tensions), and were 0.76 J/m² too high on average, most of all on nitrides, SiC and diamond, and their differences were worse than predicting none (1.04 against 0.54 J/m²). The dipole is unchecked. Where two metals' barriers were calculated to differ by 0.65 eV or more, the measured difference was typically a third of that, so a ranking of metals is the calculation's, and may not hold in real contacts. The 25 electron barriers that were calculated at 0.6 eV or less, with 1.5 eV or more for holes, were 0.5 eV too low on average. About a fifth of the library was added after this comparison: most of its magnets, ordered alloys and semimetals, every crystal of over 24 atoms, and those with Pr, Nd or a noble gas. Eleven electron barriers with those metals, seven of them Cr's, were then 0.77 eV off, or 0.43 without Cr on BN, which was 2.2 eV too low. Three more were stopped unfinished.", "properties": {"electron barrier": {"bar": "missed, with an error in a change of substrate of 0.63 eV, against a bar of 0.40 and 1.31 for predicting no change", "least_change_taken_as_resolved": "0.65 eV"}, "hole barrier": {"bar": "missed, with an error in a change of substrate of 0.80 eV, against a bar of 0.40 and 1.71 for predicting no change", "least_change_taken_as_resolved": "0.8 eV"}}, "failed": {"a barrier's change between two metals on one substrate": "an error of 0.44 eV, against a bar of 0.40 and 0.38 for predicting no change", "work of separation": "an error in a change of 1.04 J/m², against a bar of 0.45 and 0.54 for predicting no change"}}, "known_limit": "Against measurements of liquid metals on crystals with a gap, this method's works of separation did worse than predicting no change. They are those of ideal, clean faces, and can be many times the measured ones, above all on diamond, SiC and nitrides. Where our DFT code holds a lanthanide's 4f shell in the core, it uses pslibrary's PAW files with an added f projector. That projector was set by agreement with VASP, so a repeat in VASP isn't wholly independent. Our DFT code often warns that a k-mesh, which is shifted off Γ, lacks the crystal's symmetry. For 107 bulk crystals with that warning, the HSE06 gaps were within 0.1 eV of VASP's. Its effect on the slabs is untested.", "warnings": ["The 4f electrons of Tb are held in the core, as for a trivalent atom, by pslibrary's PAW files with an added f projector that was set by agreement with VASP.", "Nothing tests how far the two crystals would react in time, or whether this interface could be grown. Other faces, endings or oxygen contents can give very different values."], "caution": "Some of these results are doubtful; see the notes after them.", "substrate": {"formula": "Ta3N5", "space_group": "Cmcm", "lattice_lengths_A": [3.874, 10.24, 10.272], "face": "(110)", "cells_in_the_ending": 1, "outer_planes_before_relaxing": "N₃, Ta₃ at 0.6 Å, N₂ at 0.9 Å, N₂ at 1.3 Å", "on_the_relaxed_bare_face": "each element's outermost atom lies at a depth of 0.0 Å for N and 0.5 Å for Ta", "hse06_gap_eV": 2.24, "r2scan_rvv10_gap_without_spin_orbit_coupling_eV": 1.58, "spin_orbit_coupling_included": true, "bare_ionisation_energy_eV": 6.24, "bare_electron_affinity_eV": 4.01}, "film": {"formula": "TbHg", "space_group": "Pm-3m", "lattice_lengths_A": [3.695, 3.695, 3.695], "face": "(100)", "cells_in_the_ending": 1, "outer_planes_before_relaxing": "Tb, Hg at 1.8 Å", "on_the_relaxed_bare_face": "each element's outermost atom lies at a depth of 0.0 Å for Tb and 1.5 Å for Hg", "note": "The lattice lengths are the unstrained crystal's, and the bare levels the strained film's.", "bare_work_function_eV": 3.3}, "fit": "4 cells of TbHg(100) on 1 of Ta₃N₅(110), with [011] along [1-10], in 56.2 Å² and 144 atoms; the film is strained by +4.8% and −1.7% in the plane and −1.4% along its normal", "values": {"electron_barrier_eV": 0.1, "hole_barrier_eV": 2.13, "work_of_separation_J_per_m2": 2.91, "shortest_distance_across_A": 2.23, "interface_dipole_eV": -0.81}, "standard_errors": {"electron_barrier_eV": 0.2, "hole_barrier_eV": 0.2, "interface_dipole_eV": 0.2}, "definitions": {"electron_barrier_eV": "The substrate's conduction edge less the Fermi level.", "hole_barrier_eV": "The Fermi level less the substrate's valence edge.", "work_of_separation_J_per_m2": "The energy to part the interface into two relaxed slabs, with the film still strained.", "shortest_distance_across_A": "The shortest distance between an atom of the substrate and one of the film.", "interface_dipole_eV": "How far joining raises the film's levels against the substrate's, from where a common vacuum level puts them.", "standard_errors": "Rough allowances for tied endings, a field in a slab, charge in r²SCAN's bands or a semimetal's gap on the k-mesh. They aren't statistical, and leave out the method's own error."}, "search": ["the learned potential PET-MAD, with D3's dispersion, relaxed 32 placings of 2 pairs of endings, and has a work of separation of 2.84 J/m² for this one", "Ta₃N₅ ends, before relaxing and in one cell of its face, in N₃, Ta₃ at 0.6 Å, N₂ at 0.9 Å, N₂ at 1.3 Å", "TbHg ends, before relaxing and in one cell of its face, in Tb, Hg at 1.8 Å", "the potential has no spin, and was given Y in place of Tb"], "other_endings": [], "bonding": "shortest distance across 2.23 Å (Tb–N, the film's atom first); contacts within 1.17 times their covalent radii and 0.7 Å of both atoms' shortest: Tb–N 23.1 per nm² at 2.23–2.65 Å, Tb–Ta 3.6 per nm² at 2.92 Å", "structure": {"cell_A": [[5.474, 0.0, 0.0], [0.0, 10.272, 0.0], [0.0, 0.0, 51.2]], "symbols": "N N N Ta Ta Ta N N N N Ta Ta Ta N N N N N N Ta Ta Ta N N N N Ta Ta Ta N N N N N N Ta Ta Ta N N N N Ta Ta Ta N N N N N N Ta Ta Ta N N N N Ta Ta Ta N N N N N N Ta Ta Ta N N N N Ta Ta Ta N N N N N N Ta Ta Ta N N N N Ta Ta Ta N N N N N N Ta Ta Ta N N N N Ta Ta Ta N N N Hg Tb Hg Tb Hg Tb Hg Tb Hg Tb Hg Tb Hg Tb Hg Tb Hg Tb Hg Tb Hg Tb Hg Tb Hg Tb Hg Tb Hg Tb Hg Tb", "substrate_atoms": 112, "positions_from_the_learned_potential_A": [[0.02, 9.51, 6.66], [0.02, 5.9, 6.66], [0.72, 2.57, 6.96], [0.86, 7.7, 7.2], [1.36, 4.5, 7.38], [1.37, 0.64, 7.38], [2.43, 9.01, 7.5], [2.42, 6.4, 7.5], [3.3, 1.21, 7.86], [3.3, 3.93, 7.86], [4.07, 5.76, 8.14], [4.07, 9.65, 8.14], [4.64, 2.57, 8.42], [5.16, 7.7, 8.69], [0.37, 0.75, 8.95], [0.37, 4.38, 8.95], [3.91, 9.51, 10.25], [3.91, 5.9, 10.25], [4.57, 2.57, 10.51], [4.96, 7.7, 10.71], [0.09, 4.53, 10.94], [0.09, 0.61, 10.94], [0.92, 9.05, 11.3], [0.92, 6.36, 11.3], [1.83, 1.22, 11.56], [1.83, 3.91, 11.56], [2.66, 5.75, 11.88], [2.66, 9.66, 11.88], [3.27, 2.57, 12.11], [3.65, 7.7, 12.25], [4.33, 0.76, 12.51], [4.33, 4.38, 12.51], [2.53, 9.52, 13.9], [2.53, 5.89, 13.9], [3.21, 2.57, 14.16], [3.6, 7.7, 14.3], [4.2, 4.52, 14.53], [4.2, 0.62, 14.53], [5.03, 9.05, 14.84], [5.03, 6.36, 14.84], [0.46, 1.22, 15.19], [0.46, 3.91, 15.19], [1.29, 5.75, 15.5], [1.29, 9.66, 15.5], [1.89, 2.57, 15.73], [2.28, 7.7, 15.87], [2.96, 0.76, 16.13], [2.96, 4.38, 16.13], [1.16, 9.52, 17.52], [1.16, 5.89, 17.52], [1.84, 2.57, 17.78], [2.23, 7.7, 17.93], [2.83, 4.52, 18.15], [2.83, 0.62, 18.15], [3.66, 9.05, 18.47], [3.66, 6.36, 18.47], [4.56, 1.22, 18.81], [4.56, 3.91, 18.81], [5.39, 5.75, 19.12], [5.39, 9.66, 19.12], [0.52, 2.57, 19.35], [0.91, 7.7, 19.5], [1.59, 0.76, 19.76], [1.59, 4.38, 19.76], [5.26, 9.52, 21.14], [5.26, 5.89, 21.14], [0.47, 2.57, 21.4], [0.86, 7.7, 21.55], [1.46, 4.52, 21.78], [1.46, 0.62, 21.78], [2.29, 9.05, 22.09], [2.29, 6.36, 22.09], [3.19, 1.22, 22.43], [3.19, 3.91, 22.43], [4.02, 5.75, 22.75], [4.02, 9.66, 22.75], [4.63, 2.57, 22.98], [5.01, 7.7, 23.12], [0.22, 0.76, 23.38], [0.22, 4.38, 23.38], [3.89, 9.52, 24.77], [3.89, 5.89, 24.77], [4.58, 2.57, 25.03], [4.96, 7.7, 25.17], [0.09, 4.52, 25.4], [0.09, 0.62, 25.4], [0.93, 9.04, 25.68], [0.93, 6.36, 25.68], [1.83, 1.2, 26.01], [1.84, 3.94, 26.01], [2.67, 5.85, 26.35], [2.67, 9.56, 26.35], [3.2, 2.57, 26.46], [3.66, 7.7, 26.85], [4.32, 0.67, 27.03], [4.32, 4.46, 27.04], [2.27, 9.49, 28.39], [2.27, 5.91, 28.4], [3.05, 2.57, 28.45], [3.35, 7.7, 29.13], [3.97, 4.62, 28.98], [3.97, 0.52, 28.98], [4.66, 9.07, 30.01], [4.66, 6.34, 30.01], [0.09, 1.33, 29.88], [0.09, 3.8, 29.89], [1.09, 5.53, 29.9], [1.09, 9.88, 29.9], [1.72, 2.57, 29.83], [2.03, 7.7, 30.6], [2.7, 0.99, 30.7], [2.7, 4.13, 30.71], [5.1, 0.0, 44.54], [2.37, 0.0, 42.93], [5.11, 0.01, 41.06], [2.37, 0.01, 39.26], [5.11, 0.01, 37.44], [2.42, 0.1, 35.72], [0.21, 0.12, 33.49], [3.08, 9.57, 32.07], [5.1, 5.14, 44.54], [2.37, 5.14, 42.93], [5.11, 5.15, 41.06], [2.37, 5.15, 39.26], [5.11, 5.15, 37.44], [2.41, 5.05, 35.72], [0.21, 5.02, 33.49], [3.09, 5.84, 32.07], [2.36, 2.57, 44.54], [5.11, 2.57, 42.93], [2.37, 2.58, 41.06], [5.11, 2.58, 39.26], [2.37, 2.58, 37.44], [5.03, 2.58, 35.44], [2.2, 2.58, 33.87], [4.38, 2.57, 31.51], [2.36, 7.71, 44.54], [5.11, 7.71, 42.93], [2.37, 7.72, 41.06], [5.11, 7.71, 39.26], [2.37, 7.71, 37.44], [5.02, 7.71, 35.54], [2.23, 7.71, 34.28], [0.15, 7.7, 31.79]], "relaxed_positions_A": [[0.02, 9.51, 6.66], [0.02, 5.9, 6.66], [0.72, 2.57, 6.96], [0.86, 7.7, 7.2], [1.36, 4.5, 7.38], [1.37, 0.64, 7.38], [2.43, 9.01, 7.5], [2.42, 6.4, 7.5], [3.3, 1.21, 7.86], [3.3, 3.93, 7.86], [4.07, 5.76, 8.14], [4.07, 9.65, 8.14], [4.64, 2.57, 8.42], [5.16, 7.7, 8.69], [0.37, 0.75, 8.95], [0.37, 4.38, 8.95], [3.91, 9.51, 10.25], [3.91, 5.9, 10.25], [4.57, 2.57, 10.51], [4.96, 7.7, 10.71], [0.09, 4.53, 10.94], [0.09, 0.61, 10.94], [0.92, 9.05, 11.3], [0.92, 6.36, 11.3], [1.83, 1.22, 11.56], [1.83, 3.91, 11.56], [2.66, 5.75, 11.88], [2.66, 9.66, 11.88], [3.27, 2.57, 12.11], [3.65, 7.7, 12.25], [4.33, 0.76, 12.51], [4.33, 4.38, 12.51], [2.53, 9.52, 13.9], [2.53, 5.89, 13.9], [3.21, 2.57, 14.16], [3.6, 7.7, 14.3], [4.2, 4.52, 14.53], [4.2, 0.62, 14.53], [5.03, 9.05, 14.84], [5.03, 6.36, 14.84], [0.46, 1.22, 15.19], [0.46, 3.91, 15.19], [1.29, 5.75, 15.5], [1.29, 9.66, 15.5], [1.89, 2.57, 15.73], [2.28, 7.7, 15.87], [2.96, 0.76, 16.13], [2.96, 4.38, 16.13], [1.16, 9.52, 17.52], [1.16, 5.89, 17.52], [1.84, 2.57, 17.78], [2.23, 7.7, 17.93], [2.83, 4.52, 18.15], [2.83, 0.62, 18.15], [3.66, 9.05, 18.47], [3.66, 6.36, 18.47], [4.56, 1.22, 18.81], [4.56, 3.91, 18.81], [5.39, 5.75, 19.12], [5.39, 9.66, 19.12], [0.52, 2.57, 19.35], [0.91, 7.7, 19.5], [1.59, 0.76, 19.76], [1.59, 4.38, 19.76], [5.26, 9.52, 21.14], [5.26, 5.89, 21.14], [0.47, 2.57, 21.4], [0.86, 7.7, 21.55], [1.46, 4.52, 21.78], [1.46, 0.62, 21.78], [2.29, 9.05, 22.09], [2.29, 6.36, 22.09], [3.19, 1.22, 22.43], [3.19, 3.91, 22.43], [4.02, 5.75, 22.75], [4.02, 9.66, 22.75], [4.63, 2.57, 22.98], [5.01, 7.7, 23.12], [0.22, 0.76, 23.38], [0.22, 4.38, 23.38], [3.89, 9.52, 24.77], [3.89, 5.89, 24.77], [4.58, 2.57, 25.03], [4.96, 7.7, 25.17], [0.09, 4.52, 25.4], [0.09, 0.62, 25.4], [0.92, 9.04, 25.7], [0.92, 6.37, 25.7], [1.83, 1.19, 26.01], [1.83, 3.94, 26.01], [2.67, 5.84, 26.36], [2.67, 9.57, 26.36], [3.18, 2.57, 26.48], [3.62, 7.7, 26.79], [4.33, 0.68, 27.03], [4.33, 4.45, 27.03], [2.36, 9.51, 28.41], [2.36, 5.9, 28.41], [3.07, 2.57, 28.45], [3.31, 7.7, 29.15], [4.07, 4.62, 29.01], [4.07, 0.52, 29.01], [4.64, 9.07, 30.02], [4.64, 6.34, 30.02], [0.17, 1.34, 29.94], [0.17, 3.8, 29.94], [1.09, 5.56, 29.9], [1.09, 9.85, 29.9], [1.8, 2.57, 29.89], [2.0, 7.7, 30.63], [2.82, 1.04, 30.7], [2.82, 4.1, 30.7], [5.12, -0.0, 44.5], [2.39, -0.0, 42.88], [5.13, 0.01, 41.02], [2.39, 0.0, 39.22], [5.13, 0.0, 37.39], [2.46, 0.09, 35.67], [0.19, 0.14, 33.54], [3.03, 9.56, 32.06], [5.12, 5.13, 44.5], [2.39, 5.13, 42.88], [5.13, 5.14, 41.02], [2.39, 5.14, 39.22], [5.13, 5.14, 37.39], [2.46, 5.05, 35.67], [0.19, 5.0, 33.53], [3.03, 5.85, 32.07], [2.38, 2.56, 44.5], [5.13, 2.56, 42.88], [2.39, 2.57, 41.02], [5.13, 2.57, 39.22], [2.39, 2.57, 37.39], [5.03, 2.57, 35.43], [2.2, 2.57, 33.85], [4.48, 2.57, 31.63], [2.38, 7.7, 44.5], [5.13, 7.7, 42.88], [2.39, 7.71, 41.02], [5.13, 7.71, 39.22], [2.39, 7.71, 37.39], [5.05, 7.71, 35.54], [2.25, 7.71, 34.27], [0.1, 7.7, 31.84]], "largest_force_eV_per_A": 0.043}, "notes_on_the_results": {"warnings": ["The Fermi level has reached r²SCAN's own conduction band, whose carriers hold it back, so the barriers are less sure. The edges are read just behind the relaxed atoms."]}, "run_times": ["structure search with the learned potential PET-MAD and D3 (144 atoms): 274 s on 16 vCPUs (AMD EPYC).", "r²SCAN+rVV10 potentials and edges of a bulk crystal in our DFT code (16 atoms): 6 s on 16 vCPUs (AMD EPYC).", "HSE06 band edges of a bulk crystal in our DFT code (16 atoms): 13 s on 16 vCPUs (AMD EPYC).", "r²SCAN+rVV10 relaxation of a slab in our DFT code, 2 runs (112 to 144 atoms): 167 to 1,272 s each on 16 vCPUs (Intel Xeon).", "r²SCAN+rVV10 single point of a slab in our DFT code, 2 runs (112 to 144 atoms): 177 to 454 s each on 16 vCPUs (Intel Xeon).", "r²SCAN+rVV10 relaxation of a slab in our DFT code (32 atoms): 254 s on 16 vCPUs (Intel Xeon).", "r²SCAN+rVV10 single point of a slab in our DFT code (32 atoms): 154 s on 16 vCPUs (Intel Xeon)."]}